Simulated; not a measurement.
{"formula": "Ca3Rh(CN)3", "space_group": "P6_3/m", "property": "elastic stiffness", "method": {"name": "r²SCAN, from the stresses under strains of about 1% with the atoms relaxed, at 0 K", "program": "dft", "known_error": "In our tests of r²SCAN on semiconductors and insulators without moments, the bulk modulus was typically 6% from the measured one (167 crystals), and the shear modulus 4%, mostly too high (57)."}, "notes": ["The constants are the independent ones, in Voigt's notation, with x along a and y in the plane of a and b.", "The first three moduli are a polycrystal's, as Hill's means of Reuss's and Voigt's bounds, and they give the sound speeds and the Debye temperature. The hydrostatic bulk modulus is a single crystal's, in the limit of zero pressure. The minimum conductivity is Cahill's estimate of what vibrations alone would carry in the same solid fully disordered, at high temperature, and isn't the crystal's.", "An elastically stable crystal can still have unstable vibrations."], "values": {"bulk_modulus_GPa": 70.5, "shear_modulus_GPa": 25.1, "young_modulus_GPa": 67.2, "poisson_ratio": 0.34, "elastically_stable": true, "elastic_constants_GPa": {"C11": 111, "C12": 74.5, "C13": 32.5, "C33": 135, "C44": 22.5}, "density_g_per_cm3": 3.11, "hydrostatic_bulk_modulus_GPa": 70.4, "bulk_modulus_bounds_GPa": [70.4, 70.6], "shear_modulus_bounds_GPa": [23.0, 27.1], "universal_anisotropy_index": 0.9, "bulk_over_shear_modulus": 2.81, "young_moduli_along_x_y_z_GPa": [60.1, 60.1, 123], "linear_compressibilities_along_x_y_z_per_TPa": [4.47, 4.47, 5.28], "longitudinal_sound_speed_km_per_s": 5.78, "transverse_sound_speed_km_per_s": 2.84, "mean_sound_speed_km_per_s": 3.19, "debye_temperature_K": 376, "minimum_lattice_thermal_conductivity_W_per_m_K": 1.0}, "structure": {"cell": {"a": 8.543, "c": 5.084}, "sites": [["Ca", "6h", 0.357, 0.0585, 0.25], ["Rh", "2c", "1/3", "2/3", 0.25], ["C", "6h", 0.1313, 0.7, 0.25], ["N", "6h", 0.0157, 0.7452, 0.25]], "relaxed_in": "r²SCAN", "starting_structure": "a guess, made by putting other elements into a known structure and scaling its cell"}, "ground_state": {"method": "r²SCAN", "program": "dft", "energy_above_hull_meV_per_atom": 40, "magnetic_order": "none"}, "notes_on_the_results": {"notes": ["The remaining notes are on the crystal's structure and ground state.", "At its size, the gap in r²SCAN is typically 20 to 40% too narrow, by our tests, and can be under half the real one."]}, "run_times": {"this_property": ["r²SCAN relaxation in a fixed cell for the elastic constants, 5 runs (20 atoms, 200 k-points): from 9 s (6 steps) to 51 s (5 steps) on 16 vCPUs (AMD EPYC), summing to 2.3 min.", "r²SCAN single point for the elastic constants (20 atoms, 200 k-points): 20 s on 4 vCPUs (AMD EPYC).", "Together these used 38 vCPU-minutes."]}}